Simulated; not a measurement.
{"series": "Adsorption of oxidants on fluorinated rutile SnO₂(110), with 4.7 terminal F and 4.7 bridging F per nm²", "what_changes": "the oxidant", "about": "These values are gathered from the members' own records, and the series may have further members that aren't given here. A pair of members is compared in the methods that have both. The methods disagree on it if two put it in opposite orders, each by more than any stated margin, and it's otherwise too close to tell if one is within that margin. Signs are counted likewise. A percentage is null where the mean size is within the margin. Agreement between methods doesn't show that they're right.", "quantities": [{"quantity": "adsorption energy, in eV", "methods_and_checks": ["Plane-wave PAW DFT, with one adsorbate in a periodic slab's cell. A learned potential proposed the poses, r²SCAN+rVV10 relaxed the best, and the other functionals took its lowest structure, which they relaxed again on metals and left as it was elsewhere, so another form may be lower in them. Each value is for the lowest structure found in which the adsorbate stays whole, counted from the clean slab and the free adsorbate, and is negative for binding. A member that reacted in every start, or in effect in its lowest structure, is missing. Reactions weren't searched for and no barrier was calculated, so a member with no remark on a lower product may be only metastable too. Members can also differ in their cell, as each one's coverage shows, and unlike surfaces in their slab's thickness and in how fully they're ended."], "members": [{"member": "H2O2", "note": "0.8 per nm²; hydrogen-bonded; its class is unchecked against measurements; its own record has a doubt", "r²SCAN+rVV10": -0.66, "rev-vdW-DF2": -0.66, "RPBE-D3": -0.52, "HSE06-D3": -0.44}, {"member": "O2", "note": "0.8 per nm²; no bond to the surface; its class is unchecked against measurements; its own record has a doubt", "r²SCAN+rVV10": -0.16, "rev-vdW-DF2": -0.15, "RPBE-D3": -0.12, "HSE06-D3": -0.11}, {"member": "O3", "note": "0.8 per nm²; no bond to the surface; its class is unchecked against measurements", "r²SCAN+rVV10": -0.36, "rev-vdW-DF2": -0.23, "RPBE-D3": -0.14, "HSE06-D3": -0.2, "ωB97M-V": -0.3}, {"member": "N2O", "note": "0.8 per nm²; no bond to the surface; its class is unchecked against measurements", "r²SCAN+rVV10": -0.3, "rev-vdW-DF2": -0.21, "RPBE-D3": -0.19, "HSE06-D3": -0.26, "ωB97M-V": -0.28}, {"member": "CO2", "note": "0.8 per nm²; no bond to the surface; its class is unchecked against measurements", "r²SCAN+rVV10": -0.34, "rev-vdW-DF2": -0.22, "RPBE-D3": -0.2, "HSE06-D3": -0.29, "ωB97M-V": -0.33}], "agreement": {"margin": 0.05, "all methods": {"on_each_member's_sign": {"agree": 5, "disagree": 0}, "on_each_pair's_order": {"agree": 6, "disagree": 1, "too_close_to_tell": 3}}, "rev-vdW-DF2 against r²SCAN+rVV10": {"on_each_member's_sign": {"agree": 5, "disagree": 0}, "on_each_pair's_order": {"agree": 7, "disagree": 0, "too_close_to_tell": 3}, "mean_difference": 0.07, "mean_absolute_difference_as_percent_of_the_mean_size": 19.2, "mean_absolute_difference_in_changes_between_members_as_percent_of_their_mean_size": 34.9}, "RPBE-D3 against r²SCAN+rVV10": {"on_each_member's_sign": {"agree": 5, "disagree": 0}, "on_each_pair's_order": {"agree": 6, "disagree": 0, "too_close_to_tell": 4}, "mean_difference": 0.13, "mean_absolute_difference_as_percent_of_the_mean_size": 35.7, "mean_absolute_difference_in_changes_between_members_as_percent_of_their_mean_size": 36.8}, "HSE06-D3 against r²SCAN+rVV10": {"on_each_member's_sign": {"agree": 5, "disagree": 0}, "on_each_pair's_order": {"agree": 7, "disagree": 1, "too_close_to_tell": 2}, "mean_difference": 0.104, "mean_absolute_difference_as_percent_of_the_mean_size": 28.6, "mean_absolute_difference_in_changes_between_members_as_percent_of_their_mean_size": 44.3}, "ωB97M-V against r²SCAN+rVV10": {"on_each_member's_sign": {"agree": 3, "disagree": 0}, "on_each_pair's_order": {"agree": 0, "disagree": 0, "too_close_to_tell": 3}, "mean_difference": 0.03, "mean_absolute_difference_as_percent_of_the_mean_size": 9.0, "mean_absolute_difference_in_changes_between_members_as_percent_of_their_mean_size": null}}}]}